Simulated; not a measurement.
{"formula": "Ag9GaS6", "space_group": "P1", "property": "surface energy and band edges", "of": {"face": "(1 0 0)", "terminations": ["Ag, with Ag at 0.38 Å and S at 0.46 Å beneath it as cut", "Ag, with Ag at 0.21 Å and S at 0.30 Å beneath it as cut"]}, "method": {"name": "r²SCAN on a slab", "program": "dft"}, "notes": ["The slab's two sides differ, so its energy and stress are their means, and any pair of numbers is in the order of the terminations.", "The slab is bare and stoichiometric. A learned potential (PET-OMat) chose its cut.", "The remaining notes are on the crystal's structure and ground state.", "r²SCAN puts Cu's and Ag's filled d levels too high, so such a compound's gap is typically 0.6 to 1.1 eV too narrow, and can close."], "caution": "Some of these results are doubtful; see the notes after them.", "structure": {"cell": {"a": 7.569, "b": 7.614, "c": 7.651, "alpha": 89.96, "beta": 60.43, "gamma": 60.32}, "sites": [["Ag", "1a", 0, 0, 0], ["Ag", "1a", 0.0283, 0.1967, 0.6112], ["Ag", "1a", 0.2842, 0.7417, 0.5503], ["Ag", "1a", 0.3285, 0.9634, 0.1316], ["Ag", "1a", 0.4809, 0.5061, 0.0033], ["Ag", "1a", 0.5205, 0.9855, 0.5415], ["Ag", "1a", 0.6091, 0.344, 0.5738], ["Ag", "1a", 0.6783, 0.0521, 0.8531], ["Ag", "1a", 0.9305, 0.6208, 0.5372], ["Ga", "1a", 0.9487, 0.5071, 0.0472], ["S", "1a", 0.1801, 0.3894, 0.6857], ["S", "1a", 0.2066, 0.3651, 0.154], ["S", "1a", 0.4657, 0.7339, 0.7658], ["S", "1a", 0.6931, 0.3978, 0.1918], ["S", "1a", 0.7125, 0.8688, 0.1458], ["S", "1a", 0.9751, 0.9537, 0.4579]], "relaxed_in": "r²SCAN", "starting_structure": "a guess, made by putting other elements into another crystal's structure, and relaxing or resizing it with learned potentials", "slab": {"atoms": 48, "thickness_A": 16.2, "surface_cell": {"a": 7.61, "b": 7.65, "gamma": 90.0}}}, "values": {"mean_surface_energy_J_per_m2": null, "ionisation_energy_eV": null, "electron_affinity_eV": null}, "ground_state": {"method": "r²SCAN", "program": "dft", "energy_above_hull_meV_per_atom": 0, "magnetic_order": "none"}, "notes_on_the_results": {"notes": ["As cut, the slab seems to have an electric field inside, from a polar cut or from charge that passes between its sides, and it wasn't relaxed. Another termination of this face needn't have one. Such a field tilts a slab's levels, and makes its energy depend on its thickness. So its figures are unreliable, and none is given as a value.", "The cut breaks 13.7 Ag–S (2.51 to 2.75 Å) bonds per nm², besides 13.7 Ag–Ag (2.87 to 3.28 Å) and 1.7 Ag–S (3.05 Å) contacts, for the two new faces together."], "on_the_method": {"known_error": "None applies, since it gives no value."}}, "run_times": {"this_property": ["The learned potential PET-OMat, first guess at the structure, which DFT may not use (16 atoms): 9 s on 4 vCPUs (AMD EPYC).", "The learned potential PET-OMat, screening and relaxations of candidate slabs, 6 runs (at most 128 atoms): from 2.2 min (1 face) to 7.0 min (12 faces) on 16 vCPUs, summing to 23 min.", "r²SCAN single point, 39 runs: from 10 s (16 atoms, 96 k-points) to 11 min (96 atoms, 40 k-points, cell with vacuum) on 16 vCPUs, summing to 1.8 h.", "r²SCAN relaxation in a fixed cell (64 atoms, 6 k-points, cell with vacuum, 7 steps): 75 s on 16 vCPUs (AMD EPYC).", "r²SCAN single point with band energies, 2 runs (16 atoms, bands at 1 k-point): 8 s (60 k-points) and 21 s (4×4×4 k-mesh) on 16 vCPUs.", "HSE06 single point with band energies (16 atoms, 60 k-points, bands at 1 k-point): 43 s on 32 vCPUs (Intel Xeon).", "HSE06 single point (16 atoms, 60 k-points): 2.8 min on 32 vCPUs (AMD EPYC).", "Together these used 38 vCPU-hours.", "These runs were for 10 cuts of its faces together."]}}